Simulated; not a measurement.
{"property": "cleavage with guests", "host": "Ir", "host_structure": "fcc", "plane": "(1 1 1)", "guest": "B between sites", "coverage": "3.91 per nm², which is 1 in 4 of the plane's own cells", "series": ["The cleavage of fcc Ir on (1 1 1), with guests between sites, 1 in 4 cells", "The cleavage of fcc Ir on (1 1 1), with B between sites"], "definition": "The guests lie in an ordered sheet at the cut. The work of separation is the energy to part the crystal at a cut, per unit area, and so is the sum of the two new faces' energies. The rigid one moves the two sides apart with no atom relaxed, and the traction is its slope with the opening. The relaxed work's change for each guest is the guest's energy on the new face less that in the crystal, which is the segregation energy in Rice and Wang's theory of embrittlement. A negative one weakens the crystal. The number of guests is fixed, as in a fast fracture, and every cell is neutral. The relaxed work takes them from their lowest form in the crystal to their lowest on a face, and the rigid one parts the crystal as it has relaxed around them. The rigid values are those of one cut. The cut one layer further along, or one that leaves the guests on the other half, can be weaker. Other defects of the same atoms in the crystal, such as a guest on a host atom's site, with that atom pushed out, weren't searched, and may be lower. The z axis is the plane's normal, so a slab's upper face is (1 1 1).", "method": "r²SCAN in VASP 6.6.1 (a patched build), on 28 sites that are 15.5 Å thick, in a cell of 5.44 × 5.44 Å at 60°, with about 12.5 Å of vacuum once they're apart. The learned potential PET-MAD ranked the plane's cuts, of which r²SCAN's lowest was taken, and searched the clean faces for a reconstruction in this cell. It then relaxed the guest from a grid over the faces and from just under them, and from the crystal's empty spheres near the cut, in 142 relaxations. r²SCAN relaxed the lowest forms, and every value and structure here is DFT's. In the crystal the plane's lattice and the cell's lean were held, and its height relaxed on the coarser mesh, so the traction at no opening isn't quite zero. The guest was given no moment of its own in its relaxations. In the guest's relaxations, the host's own atoms were given moments only on a face whose clean form has some. Proposed forms in which a layer peels off, or a whole dense plane of a clean face slides onto other sites, were left out, since in a metastable crystal they begin another phase. The slab's middle, with 4 of its atoms, was held as in the crystal. The rest was relaxed on 25 k-points, and the energy is on 75 k-points, with Methfessel–Paxton smearing of 0.16 eV and, where its faces differ, a dipole correction. A relaxation had that only if the slab has a gap and its two vacuum levels differ by over 1 eV. The closed cell has the same points in the plane, and its cut was opened by lengthening its third vector, with fewer points along that as it opens, which can move the curve's tail by up to 3% of the work. All values are from plane waves to 600 eV and the PAW datasets Ir_sv_GW and B_GW. Stresses were corrected for the basis's Pulay stress. Moments, parallel on each face, were tried on any d elements among the atoms that lose bonds. A magnetic state is given if it's over 4 meV lower, so where moments are just setting in, a traction can be too high by a few per cent of the peak. PBEsol, RPBE and r²SCAN+rVV10 repeated the key energies, and the traction at r²SCAN's peak, as single points on its structures, strained to their own lattices, but for r²SCAN+rVV10, which is on r²SCAN's. The other functionals had the starting moments of r²SCAN's magnetic states, and tried no others. Bader's charges are from critic2. Neighbours are listed out to 3.32 Å, or to 1.22 times the nearest one's distance if that is more, and gaps are those on the k-mesh. There is no spin–orbit coupling, zero-point motion or temperature.", "known_errors": "Values of this sort haven't been checked against measurements. In a few tests, a finer k-mesh, a thicker slab or single points in a second code, our DFT code, moved a guest's change in the relaxed work by about 0.01 eV, or under 1% of its cell's work. A harder search of 9 random cases moved none by over 0.01 eV. Those forms are included, but a face, or a guest on a site, may have a lower one too. The changes in the rigid work and the traction depend far more on the guest's form, and on how it lies to the cut: with N in AlN, two equally low forms give the first as 0.0 and −1.0 eV. ", "change_in_the_relaxed_work_eV_per_guest": {"r2SCAN": -1.31, "PBEsol": -1.2, "RPBE": -1.04, "r2SCAN+rVV10": -1.36}, "agreement_on_that_change": "The methods agree on the sign. They span 0.32 eV, or 26% of their mean size.", "change_in_the_relaxed_work_percent": {"r2SCAN": -16.3, "PBEsol": -14.2, "RPBE": -15.4, "r2SCAN+rVV10": -14.5}, "change_in_the_rigid_work_eV_per_guest": {"r2SCAN": -0.96, "PBEsol": -0.87, "RPBE": -0.71, "r2SCAN+rVV10": -1.01}, "change_in_the_peak_traction_percent": {"r2SCAN": -15.7, "PBEsol": -14.3, "RPBE": -13.2, "r2SCAN+rVV10": -15.3}, "agreement_on_the_traction's_change": "The methods agree on the sign. They span 2.5 percentage points, or 17% of their mean size.", "relaxed_work_of_separation_J_per_m2": {"with_guests": {"r2SCAN": 4.22, "PBEsol": 4.57, "RPBE": 3.51, "r2SCAN+rVV10": 5.05}, "clean": {"r2SCAN": 5.04, "PBEsol": 5.33, "RPBE": 4.15, "r2SCAN+rVV10": 5.9}}, "peak_traction_GPa": {"with_guests": {"r2SCAN": 35.8, "PBEsol": 38.3, "RPBE": 32.4, "r2SCAN+rVV10": 38.2}, "clean": {"r2SCAN": 42.5, "PBEsol": 44.7, "RPBE": 37.3, "r2SCAN+rVV10": 45.1}}, "cut": {"bonds_broken_in_the_cell": "12 Ir–Ir of 2.72 Å", "outermost_atoms": "4 Ir on both faces", "gap_between_its_atomic_planes_ang": 2.22}, "perfect_crystal_r2SCAN": {"space_group": "Fm-3m (225)", "conventional_cell_to_which_the_indices_refer": {"a_ang": 3.843}, "atoms": [{"element": "Ir", "neighbours_ang": "12 Ir at 2.718", "bader_charge_e": 0.0}]}, "guest_in_the_crystal_r2SCAN": {"distance_from_the_cut's_middle_ang": 0.0, "neighbours_ang": "6 Ir at 2.058", "bader_charge_e": 0.38, "expansion_along_the_normal_on_the_coarser_mesh_ang": 0.25, "that_on_the_finer_mesh_estimated_from_its_remaining_stress_ang": 0.22, "starts_on_the_coarser_mesh": [{"start": "one of the search's", "ended": "as the one given"}, {"start": "a shake of the best", "energy_eV": 0.0}], "structure": {"cell_ang": [[5.435, 0.0, 0.0], [2.718, 4.707, 0.0], [-2.718, -1.569, 15.784]], "atoms_ang": ["Ir 1.424 0.762 1.246", "Ir 2.729 1.592 3.442", "Ir 4.087 2.363 5.657", "Ir 5.446 3.147 7.884", "Ir 6.806 3.931 10.111", "Ir 8.164 4.703 12.326", "Ir 9.469 5.532 14.522", "Ir 2.729 3.147 1.134", "Ir 4.076 3.925 3.442", "Ir 5.446 4.716 5.662", "Ir 6.805 5.501 7.884", "Ir 8.164 6.285 10.106", "Ir 9.535 7.077 12.326", "Ir 10.882 7.854 14.634", "Ir 4.033 0.762 1.246", "Ir 5.446 1.578 3.462", "Ir 6.806 2.363 5.657", "Ir 8.164 3.147 7.884", "Ir 9.522 3.931 10.111", "Ir 10.882 4.716 12.306", "Ir 12.295 5.532 14.522", "Ir 5.446 3.210 1.246", "Ir 6.817 3.925 3.442", "Ir 8.164 4.715 5.657", "Ir 9.523 5.501 7.884", "Ir 10.882 6.286 10.111", "Ir 12.229 7.077 12.326", "Ir 13.600 7.792 14.522", "B 5.446 1.578 -0.008"]}}, "guest_on_a_face_r2SCAN": {"face": "upper", "height_over_the_host's_outermost_atom_ang": 1.17, "neighbours_ang": "3 Ir at 2.006", "bader_charge_e": 0.52, "work_function_eV": 5.51, "starts_on_the_coarser_mesh": [{"start": "one of the search's", "ended": "as the one given"}, {"start": "one of the search's", "energy_eV": 0.33, "face": "upper", "height_over_the_host's_outermost_atom_ang": 1.21, "neighbours_ang": "3 Ir at 2.018"}, {"start": "a shake of the best", "energy_eV": 0.0}], "structure": {"cell_ang": [[5.435, 0.0, 0.0], [2.718, 4.707, 0.0], [0.0, 0.0, 25.8]], "atoms_ang": ["Ir 1.359 0.784 6.306", "Ir 2.719 1.568 8.467", "Ir 4.077 2.354 10.678", "Ir 5.436 3.138 12.907", "Ir 6.795 3.915 15.126", "Ir 8.143 4.713 17.338", "Ir 9.513 5.432 19.584", "Ir 2.719 3.138 6.306", "Ir 4.077 3.923 8.471", "Ir 5.436 4.707 10.678", "Ir 6.795 5.492 12.907", "Ir 8.161 6.280 15.126", "Ir 9.513 7.061 17.351", "Ir 10.924 7.875 19.584", "Ir 4.077 0.784 6.303", "Ir 5.435 1.568 8.467", "Ir 6.795 2.354 10.673", "Ir 8.154 3.138 12.907", "Ir 9.513 3.923 15.149", "Ir 10.882 4.713 17.338", "Ir 12.230 5.492 19.488", "Ir 5.435 3.138 6.306", "Ir 6.795 3.924 8.467", "Ir 8.154 4.707 10.678", "Ir 9.513 5.492 12.907", "Ir 10.865 6.280 15.126", "Ir 12.230 7.049 17.338", "Ir 13.537 7.875 19.584", "B 1.359 2.354 20.755"]}}, "clean_slab_r2SCAN": {"work_function_eV": 5.52, "largest_move_from_the_crystal's_sites_ang": 0.06}, "rigid_opening_with_guests_r2SCAN": {"columns": ["opening_ang", "energy_J_per_m2", "traction_GPa"], "rows": ["0 | 0.0 | 1.94", "0.25 | 0.469 | 30.4", "0.45 | 1.15 | 35.8", "0.65 | 1.855 | 33.7", "0.9 | 2.621 | 27.1", "1.4 | 3.622 | 13.9", "2.2 | 4.255 | 3.98", "apart | 4.517 | –"]}, "rigid_opening_clean_r2SCAN": {"columns": ["opening_ang", "energy_J_per_m2", "traction_GPa"], "rows": ["0 | 0.0 | 0.13", "0.25 | 0.559 | 36.9", "0.45 | 1.374 | 42.5", "0.65 | 2.193 | 38.8", "0.9 | 3.059 | 30.3", "1.4 | 4.162 | 15.0", "2.2 | 4.844 | 4.21", "apart | 5.117 | –"]}, "run_times": ["r²SCAN relaxation of the crystal, in VASP (1 atoms): 229 s on 16 vCPUs (AMD EPYC).", "a search of cuts and their faces on the learned potential PET-MAD (7 atoms): 72 s on 16 vCPUs (Intel Xeon).", "r²SCAN relaxation of a slab, in VASP (7 atoms): 129 s on 16 vCPUs (AMD EPYC).", "r²SCAN trial of moments, in VASP (7 atoms): 237 s on 16 vCPUs (Intel Xeon).", "r²SCAN relaxation of a slab, from a shake, in VASP (7 atoms): 463 s on 16 vCPUs (Intel Xeon).", "a search of faces in a wider cell on the learned potential PET-MAD (28 atoms): 228 s on 16 vCPUs (AMD EPYC).", "r²SCAN relaxation of a slab, in VASP, 3 runs (28 to 29 atoms): 318 to 979 s each on 32 vCPUs (AMD EPYC).", "r²SCAN trial of moments, in VASP (28 atoms): 802 s on 32 vCPUs (AMD EPYC).", "r²SCAN relaxation of a slab, from a shake, in VASP, 2 runs (28 to 29 atoms): 2,228 to 2,933 s each on 32 vCPUs (AMD EPYC).", "a search of a guest's sites on the learned potential PET-MAD (28 atoms): 80 s on 16 vCPUs (AMD EPYC).", "r²SCAN single point of the closed cell, in VASP, 3 runs (28 to 29 atoms): 291 to 597 s each on 32 vCPUs (AMD EPYC).", "r²SCAN single point of a slab, in VASP, 4 runs (28 to 29 atoms): 867 to 3,152 s each on 32 vCPUs (AMD EPYC, Intel Xeon).", "r²SCAN single point of a partly opened cut, in VASP, 12 runs (28 to 29 atoms): 531 to 1,535 s each on 32 vCPUs (AMD EPYC, Intel Xeon).", "PBEsol relaxation of the crystal, in VASP (1 atoms): 30 s on 16 vCPUs (AMD EPYC).", "PBEsol single point of the closed cell, in VASP, 2 runs (28 to 29 atoms): 295 to 440 s each on 32 vCPUs (AMD EPYC).", "PBEsol single point of a slab, in VASP, 4 runs (28 to 29 atoms): 320 to 938 s each on 32 vCPUs (AMD EPYC, Intel Xeon).", "PBEsol single point of a partly opened cut, in VASP, 2 runs (28 to 29 atoms): 283 to 396 s each on 32 vCPUs (AMD EPYC, Intel Xeon).", "RPBE relaxation of the crystal, in VASP (1 atoms): 33 s on 16 vCPUs (AMD EPYC).", "RPBE single point of the closed cell, in VASP, 2 runs (28 to 29 atoms): 279 to 290 s each on 32 vCPUs (AMD EPYC).", "RPBE single point of a slab, in VASP, 4 runs (28 to 29 atoms): 313 to 1,006 s each on 32 vCPUs (AMD EPYC, Intel Xeon).", "RPBE single point of a partly opened cut, in VASP, 2 runs (28 to 29 atoms): 412 to 625 s each on 32 vCPUs (AMD EPYC).", "r²SCAN+rVV10 single point of the closed cell, in VASP, 2 runs (28 to 29 atoms): 389 to 852 s each on 32 vCPUs (AMD EPYC, Intel Xeon).", "r²SCAN+rVV10 single point of a slab, in VASP, 4 runs (28 to 29 atoms): 949 to 1,221 s each on 32 vCPUs (AMD EPYC, Intel Xeon).", "r²SCAN+rVV10 single point of a partly opened cut, in VASP, 2 runs (28 to 29 atoms): 936 to 1,037 s each on 32 vCPUs (Intel Xeon).", "a search of a guest's sites under the faces on the learned potential PET-MAD (28 atoms): 42 s on 16 vCPUs (Intel Xeon).", "a search of a guest's sites in the crystal on the learned potential PET-MAD (28 atoms): 137 s on 16 vCPUs (AMD EPYC).", "r²SCAN relaxation of the crystal with its guest, in VASP (29 atoms): 913 s on 32 vCPUs (AMD EPYC).", "r²SCAN relaxation of the crystal with its guest, from a shake, in VASP (29 atoms): 2,116 s on 32 vCPUs (AMD EPYC)."]}